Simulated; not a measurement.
{"property": "nucleation of a metal on a surface: a small cluster, flat against heaped", "metal": "Ag", "atoms": 4, "substrate": "bare TiN(100)", "series": ["Ag clusters on bare TiN(100), by the number of atoms", "Clusters of 4 atoms on bare TiN(100), by the metal", "Clusters of 4 Ag atoms, by the substrate"], "slab": "The slab was cut from the bulk crystal, with 4 atomic layers. The lowest 2 are held at the bulk's places. Its cell has 104 atoms. ", "method": "Plane-wave PAW DFT, with a dipole correction, a 3×3 k-mesh and 0.15 eV of Gaussian smearing, from which the energies are extrapolated to none. r²SCAN+rVV10 (cutoff 510 eV) chose the structures. RPBE (510 eV) and PBEsol (510 eV) relaxed those again wherever they give a value, with no wider search. All are on r²SCAN+rVV10's lattice. In the DFT code each final energy had a search for lower electronic states with collinear spins, which doesn't try every magnetic order. There is no spin–orbit, zero-point or thermal term, and no vibrations were calculated. The free atom is in each method's lowest state, which needn't be the real atom's.", "search": "The learned potentials PET-MAD-S v1.6.0 and PET-OMat-S v1.0.0 (with D3) and a third one relaxed 450 random, grown and altered starts, and any that split or came within 4.3 Å of its periodic image was dropped. r²SCAN+rVV10 at 450 eV on a 2×2 k-mesh shifted off Γ began to relax 19 of their low structures, and went on with 6, of which 3 had the full settings. A potential also chose some of the relaxations' steps, but every structure here ends on DFT's own forces (at most 0.06 eV/Å, or 0.08 in the other relaxed methods).", "definitions": "A cluster is heaped if an atom sits on top of others, or stands over 1.2 Å above one and clearly further from the slab, so an upright one counts. Any other is called flat, and can be tilted, puckered or even three-dimensional. Either may be a saddle. One under which a bond of the slab has parted counts apart, as reacted. Reactions, alloying and defects weren't searched for. But for their difference, the energies are of the lower of flat and heaped, and a positive binding is a gain.", "known_errors": "This method missed our own marks against measurements. In r²SCAN+rVV10, dimers' binding on metals had a median error of 47% (0.09 eV; always guessing the measured median gives 34%), too strong in 6 of 14, with the right sign in 10 of 11 changes over 0.1 eV. Lone atoms' binding, nearly all on metals, had a median error of 26% (0.53 eV; always guessing the measured median gives 15%), too strong in 21 of 26, with the right sign in 48 of 62 changes over 0.1 eV. Whether the flat cluster of six is the lower gave the observed wetting in 50 of 59 pairs, and wrongly said 'wets' in 9 and 'does not wet' in 0, while guessing that metals alone are wetted gets 50. No nitride, silica or passivated face was among these. A search of twice the effort from another seed, on 25 random pairs of this sort, ended over 0.1 eV lower for 8 of 129 structures and as much higher for 1 (by at most 1.2 eV, or 11% of that one's binding against free atoms). It found 6 forms that the first hadn't, and missed 3. With a denser mesh (and a metal one layer thicker) or a wider sheet, the binding per atom of 12 clusters of four against free atoms moved by at most 0.09 eV (2%). Heaped less flat moved by at most 0.11 eV (10% of its mean size), but for one case whose new search missed the lowest heap, by 2.0 eV.", "doubts": ["Some of these results are doubtful; see the notes after them."], "energies_eV": {"heaped less flat, for the whole cluster (positive if flat is lower)": {"r²SCAN+rVV10": 0.73, "RPBE": 0.25, "PBEsol": 0.57}, "binding per atom, against lone adatoms": {"r²SCAN+rVV10": 0.55, "RPBE": 0.32, "PBEsol": 0.58}, "binding of the last atom, against a lone adatom": {"r²SCAN+rVV10": 0.97, "RPBE": 0.35, "PBEsol": 1.01}, "energy per atom over the bulk metal": {"r²SCAN+rVV10": 1.05, "RPBE": 0.74, "PBEsol": 1.04}, "binding per atom, against free atoms": {"r²SCAN+rVV10": 2.13, "RPBE": 1.27, "PBEsol": 2.04}, "binding against two clusters, of 2 and 2 atoms": {"r²SCAN+rVV10": 1.43, "RPBE": 0.84, "PBEsol": 1.44}}, "agreement_on_the_sign": {"heaped less flat, for the whole cluster (positive if flat is lower)": "all 3 methods agree", "binding per atom, against lone adatoms": "all 3 methods agree"}, "structures_in_r²SCAN+rVV10": {"surface_cell_ang": [[10.77, 0.0], [0.0, 10.77]], "flat": {"shape": "planar", "raised_atoms": 0, "distances_between_neighbours_ang": [2.7, 2.7, 2.71, 2.71, 2.86], "each_atom's_nearest_in_the_slab_ang": ["N 2.52", "Ti 2.99, Ti 2.99, N 3.00, N 3.02", "Ti 2.99, Ti 3.00, N 3.00, N 3.02", "N 2.52"], "heights_over_the_clean_slab's_highest_atom_but_H_ang": [2.37, 2.53, 2.54, 2.37], "largest_move_of_a_slab_atom_but_H_ang": 0.11, "bader_charge_e": -0.67, "atoms'_Hirshfeld_moments_muB": [0.0, 0.0, 0.0, 0.0], "moment_of_the_cell_muB": 0.0, "work_function_eV": 3.88, "binding_within_the_cluster_lifted_off_and_frozen_eV": 4.86, "binding_of_that_frozen_cluster_to_the_slab_eV": 3.64, "distance_to_its_periodic_image_ang": 7.4, "atoms_from_its_middle_ang": ["Ag -1.28 -1.90 -0.08", "Ag 1.19 -0.80 0.08", "Ag -1.19 0.80 0.08", "Ag 1.28 1.90 -0.08"], "nearest_slab_atoms_ang": ["N -1.67 -2.51 -2.49", "N 1.68 2.51 -2.49", "Ti -2.08 -0.40 -2.51", "Ti 2.09 0.40 -2.51", "Ti -0.42 2.08 -2.51", "Ti 0.43 -2.08 -2.51", "N 0.00 0.00 -2.56", "N 2.51 -1.67 -2.49", "N -2.50 1.67 -2.49"]}, "heaped": {"shape": "planar", "raised_atoms": 1, "distances_between_neighbours_ang": [2.59, 2.65, 2.66, 2.79], "each_atom's_nearest_in_the_slab_ang": ["N 2.42", "N 2.21", "Ti 2.78, N 2.93", "N 4.71"], "heights_over_the_clean_slab's_highest_atom_but_H_ang": [2.35, 2.18, 2.59, 4.46], "largest_move_of_a_slab_atom_but_H_ang": 0.1, "bader_charge_e": -0.28, "atoms'_Hirshfeld_moments_muB": [0.0, 0.0, 0.0, 0.0], "moment_of_the_cell_muB": 0.0, "work_function_eV": 3.27, "binding_within_the_cluster_lifted_off_and_frozen_eV": 4.69, "binding_of_that_frozen_cluster_to_the_slab_eV": 3.09, "distance_to_its_periodic_image_ang": 5.7, "atoms_from_its_middle_ang": ["Ag 0.29 0.39 -0.55", "Ag -0.72 -2.21 -0.71", "Ag 0.46 3.02 -0.31", "Ag -0.02 -1.20 1.57"], "nearest_slab_atoms_ang": ["N -0.97 -2.44 -2.90", "N 0.72 0.05 -2.91", "Ti 0.29 2.15 -2.95", "N -0.14 4.22 -2.91", "Ti 1.16 -2.02 -3.03", "Ti -1.41 -0.32 -3.03", "Ti -0.54 -4.53 -3.03", "N 2.38 2.55 -2.93", "Ti -3.06 -2.85 -3.04"]}}, "lone_adatom": {"binding_against_the_free_atom_eV": {"r²SCAN+rVV10": 1.57, "RPBE": 0.96, "PBEsol": 1.46}, "in_r²SCAN+rVV10": {"each_atom's_nearest_in_the_slab_ang": ["Ti 2.88, Ti 2.89, N 2.93, N 2.93"], "heights_over_the_clean_slab's_highest_atom_but_H_ang": [2.41], "largest_move_of_a_slab_atom_but_H_ang": 0.09, "bader_charge_e": -0.41, "atoms'_Hirshfeld_moments_muB": [0.0], "moment_of_the_cell_muB": 0.0, "work_function_eV": 3.42}}, "free_atom's_unpaired_electrons": {"r²SCAN+rVV10": 1.0, "RPBE": 1.0, "PBEsol": 1.0}, "bulk_metal_cohesive_energy_eV": {"r²SCAN+rVV10": 3.17, "RPBE": 2.02, "PBEsol": 3.09}, "clean_slab_in_r²SCAN+rVV10": {"work_function_eV": 2.77}, "other_runs": "Those of the lone adatom, the clean slab and the other references are in this pair's record of two atoms, and each smaller cluster's in its own.", "notes_on_the_results": {"doubts": ["With 4 Ag a learned potential gave a lower structure that came too near its periodic image, such as an endless chain, so a larger cell may hold a lower and longer shape.", "The program questioned the state or energy of the heaped cluster in RPBE (density_in_vacuum)."]}, "run_times": ["relaxations with a learned potential, and not DFT, 5 runs (108 atoms): 1 to 19 s each on one shared H100.", "search for a cluster's structures on the learned potential PET-MAD-S v1.6.0 (108 atoms): 425 s on 8 vCPUs (AMD EPYC).", "search for a cluster's structures on the learned potential PET-OMat-S v1.0.0 (108 atoms): 410 s on 8 vCPUs (AMD EPYC).", "r²SCAN+rVV10 points of a first look at a cluster, in the DFT code, 6 runs (108 atoms): 65 to 90 s each on 8 vCPUs (AMD EPYC).", "r²SCAN+rVV10 points of a first look at a cluster (first steps chosen on PET-MAD-S v1.6.0, corrected to them), in the DFT code, 6 runs (108 atoms): 79 to 108 s each on 8 vCPUs (AMD EPYC).", "r²SCAN+rVV10 points of a first look at a cluster (first steps chosen on PET-OMat-S v1.0.0, corrected to them), in the DFT code, 7 runs (108 atoms): 78 to 111 s each on 8 vCPUs (AMD EPYC).", "r²SCAN+rVV10 points that relax a cluster (first steps chosen on PET-MAD-S v1.6.0, corrected to them), in the DFT code, 2 runs (108 atoms): 109 to 126 s each on 8 vCPUs (AMD EPYC).", "r²SCAN+rVV10 points that relax a cluster (first steps chosen on PET-OMat-S v1.0.0, corrected to them), in the DFT code (108 atoms): 167 s on 8 vCPUs (AMD EPYC).", "r²SCAN+rVV10 points that relax a cluster, with the search for lower states (first steps chosen on PET-MAD-S v1.6.0, corrected to them), in the DFT code, 2 runs (108 atoms): 335 to 359 s each on 32 vCPUs (AMD EPYC).", "r²SCAN+rVV10 points that relax a cluster, with the search for lower states (first steps chosen on PET-OMat-S v1.0.0, corrected to them), in the DFT code (108 atoms): 362 s on 32 vCPUs (AMD EPYC).", "RPBE points that relax a cluster, with the search for lower states (first steps chosen on PET-MAD-S v1.6.0, corrected to them), in the DFT code, 2 runs (108 atoms): 382 to 841 s each on 32 vCPUs (Intel Xeon).", "PBEsol points that relax a cluster, with the search for lower states (first steps chosen on PET-MAD-S v1.6.0, corrected to them), in the DFT code, 2 runs (108 atoms): 308 to 405 s each on 32 vCPUs (AMD EPYC, Intel Xeon).", "r²SCAN+rVV10 single points of a cluster lifted off its slab, with the search for lower states, in the DFT code, 2 runs (4 atoms): 44 to 47 s each on 8 vCPUs (AMD EPYC)."]}